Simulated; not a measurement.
{"property": "cleavage with guests", "host": "TaN", "host_structure": "WC-type", "plane": "(1 0 -1 0)", "guest": "B on N sites", "coverage": "2.95 per nm², which is 1 in 4 of the plane's own cells", "series": ["The cleavage of WC-type TaN on (1 0 -1 0), with guests on N sites, 1 in 4 cells", "The cleavage of WC-type TaN on (1 0 -1 0), with B on N sites"], "definition": "The guests lie in an ordered sheet at the cut. The work of separation is the energy to part the crystal at a cut, per unit area, and so is the sum of the two new faces' energies. The rigid one moves the two sides apart with no atom relaxed, and the traction is its slope with the opening. The relaxed work's change for each guest is the guest's energy on the new face less that in the crystal, which is the segregation energy in Rice and Wang's theory of embrittlement. A negative one weakens the crystal. The number of guests is fixed, as in a fast fracture, and every cell is neutral. The relaxed work takes them from their lowest form in the crystal to their lowest on a face, and the rigid one parts the crystal as it has relaxed around them. The rigid values are those of one cut. The cut one layer further along, or one that leaves the guests on the other half, can be weaker. Other defects of the same atoms in the crystal, such as an interstitial guest beside a vacancy, weren't searched, and may be lower. The z axis is the plane's normal, so a slab's upper face is (1 0 -1 0).", "method": "r²SCAN in VASP 6.6.1 (a patched build), on 40 sites that are 12.7 Å thick, in a cell of 5.87 × 6.47 Å at 63°, with about 12.5 Å of vacuum once they're apart. The learned potential PET-MAD ranked the plane's cuts, of which r²SCAN's lowest was taken, and searched the clean faces for a reconstruction in this cell. It then relaxed the guest from the faces' outermost N sites, and from each sort of N site in the crystal, in 34 relaxations. r²SCAN relaxed the lowest forms, and every value and structure here is DFT's. In the crystal the plane's lattice and the cell's lean were held, and its height relaxed on the coarser mesh, so the traction at no opening isn't quite zero. The guest was given no moment of its own in its relaxations. In the guest's relaxations, the host's own atoms were given moments only on a face whose clean form has some. Proposed forms in which a layer peels off were left out, since in a metastable crystal they begin another phase. So were clean faces on which the search's heat or hard shakes had put an atom on another element's site, or sunk one metal below another, which takes diffusion. The slab's middle, with 8 of its atoms, was held as in the crystal. The rest was relaxed on 16 k-points, and the energy is on 48 k-points, with Methfessel–Paxton smearing of 0.2 eV and, where its faces differ, a dipole correction. A relaxation had that only if the slab has a gap and its two vacuum levels differ by over 1 eV. The closed cell has the same points in the plane, and its cut was opened by lengthening its third vector, with fewer points along that as it opens, which can move the curve's tail by up to 3% of the work. All values are from plane waves to 600 eV and the PAW datasets Ta_sv_GW, N_GW_new and B_GW. Stresses were corrected for the basis's Pulay stress. Moments, parallel on each face, were tried on any d elements among the atoms that lose bonds, and then also on any C or N that loses about three or more. A magnetic state is given if it's over 4 meV lower, so where moments are just setting in, a traction can be too high by a few per cent of the peak. PBEsol, RPBE and r²SCAN+rVV10 repeated the key energies, and the traction at r²SCAN's peak, as single points on its structures, strained to their own lattices, but for r²SCAN+rVV10, which is on r²SCAN's. The other functionals had the starting moments of r²SCAN's magnetic states, and tried no others. Bader's charges are from critic2. Neighbours are listed out to 2.72 Å, or to 1.22 times the nearest one's distance if that is more, and gaps are those on the k-mesh. There is no spin–orbit coupling, zero-point motion or temperature.", "known_errors": "Values of this sort haven't been checked against measurements. In a few tests, a finer k-mesh, a thicker slab or single points in a second code, our DFT code, moved a guest's change in the relaxed work by about 0.01 eV, or under 1% of its cell's work. A harder search of 9 random cases moved none by over 0.01 eV. Those forms are included, but a face, or a guest on a site, may have a lower one too. The changes in the rigid work and the traction depend far more on the guest's form, and on how it lies to the cut: with N in AlN, two equally low forms give the first as 0.0 and −1.0 eV. ", "doubts": ["Some of these results are doubtful; see the notes after them."], "change_in_the_relaxed_work_eV_per_guest": {"r2SCAN": -0.05, "PBEsol": 0.2, "RPBE": 0.23, "r2SCAN+rVV10": -0.1}, "agreement_on_that_change": "The methods disagree on the sign. They span 0.33 eV, or 228% of their mean size.", "change_in_the_relaxed_work_percent": {"r2SCAN": -0.6, "PBEsol": 2.3, "RPBE": 3.7, "r2SCAN+rVV10": -0.9}, "change_in_the_rigid_work_eV_per_guest": {"r2SCAN": null, "PBEsol": -1.36, "RPBE": -1.38, "r2SCAN+rVV10": null}, "change_in_the_peak_traction_percent": {"r2SCAN": -17.3, "PBEsol": -15.6, "RPBE": -17.5, "r2SCAN+rVV10": -16.8}, "agreement_on_the_traction's_change": "The methods agree on the sign. They span 1.9 percentage points, or 11% of their mean size.", "relaxed_work_of_separation_J_per_m2": {"with_guests": {"r2SCAN": 4.15, "PBEsol": 4.29, "RPBE": 3.02, "r2SCAN+rVV10": 4.89}, "clean": {"r2SCAN": 4.17, "PBEsol": 4.2, "RPBE": 2.92, "r2SCAN+rVV10": 4.94}}, "peak_traction_GPa": {"with_guests": {"r2SCAN": 52.0, "PBEsol": 53.1, "RPBE": 45.7, "r2SCAN+rVV10": 54.1}, "clean": {"r2SCAN": 62.9, "PBEsol": 63.0, "RPBE": 55.3, "r2SCAN+rVV10": 65.0}}, "cut": {"bonds_broken_in_the_cell": "8 Ta–N of 2.23 Å", "outermost_atoms": "4 N on the upper face and 4 Ta on the lower", "gap_between_its_atomic_planes_ang": 1.7}, "perfect_crystal_r2SCAN": {"space_group": "P-6m2 (187)", "conventional_cell_to_which_the_indices_refer": {"a_ang": 2.936, "c_ang": 2.885, "gamma": 120.0}, "atoms": [{"element": "Ta", "neighbours_ang": "6 N at 2.226", "bader_charge_e": 1.64}, {"element": "N", "neighbours_ang": "6 Ta at 2.226", "bader_charge_e": -1.64}]}, "guest_in_the_crystal_r2SCAN": {"distance_from_the_cut's_middle_ang": 1.72, "neighbours_ang": "4 Ta at 2.229, 2 Ta at 2.246", "bader_charge_e": -1.33, "expansion_along_the_normal_ang": 0.06, "starts_on_the_coarser_mesh": [{"start": "one of the search's", "ended": "as the one given"}], "structure": {"cell_ang": [[0.0, -5.872, 0.0], [5.769, -2.936, 0.0], [0.0, -1.468, 12.774]], "atoms_ang": ["Ta -0.004 -1.472 0.848", "Ta -0.001 -2.936 3.408", "N -1.442 -1.475 4.291", "Ta 0.000 -4.402 5.968", "N -1.442 -2.935 6.818", "Ta 0.000 -5.873 8.511", "N -1.442 -4.403 9.358", "Ta -0.001 -7.340 11.064", "N -1.442 -5.861 11.895", "Ta 2.888 -1.464 0.848", "N 1.446 0.000 1.727", "Ta 2.887 -2.936 3.426", "N 1.443 -1.468 4.279", "Ta 2.885 -4.406 5.968", "N 1.442 -2.936 6.817", "Ta 2.884 -5.871 8.512", "N 1.441 -4.404 9.357", "Ta 2.884 -7.340 11.050", "N 1.442 -5.872 11.891", "Ta 5.765 -1.464 0.848", "N 4.327 0.000 1.697", "Ta 5.767 -2.936 3.426", "N 4.327 -1.460 4.291", "Ta 5.769 -4.406 5.968", "N 4.327 -2.936 6.818", "Ta 5.769 -5.871 8.512", "N 4.327 -4.404 9.360", "Ta 5.770 -7.340 11.050", "N 4.327 -5.881 11.895", "Ta 8.657 -1.472 0.848", "N 7.208 0.000 1.727", "Ta 8.655 -2.936 3.408", "N 7.211 -1.468 4.279", "Ta 8.654 -4.402 5.968", "N 7.212 -2.936 6.817", "Ta 8.654 -5.873 8.511", "N 7.212 -4.404 9.357", "Ta 8.655 -7.340 11.064", "N 7.212 -5.872 11.891", "B -1.442 0.001 1.703"]}}, "guest_on_a_face_r2SCAN": {"face": "lower", "height_over_the_host's_outermost_atom_ang": 0.26, "neighbours_ang": "4 Ta at 2.176", "bader_charge_e": -1.32, "work_function_eV": {"upper_face": 5.44, "lower_face": 4.38}, "starts_on_the_coarser_mesh": [{"start": "one of the search's", "ended": "as the one given"}], "structure": {"cell_ang": [[0.0, -5.872, 0.0], [5.769, -2.936, 0.0], [0.0, 0.0, 23.5]], "atoms_ang": ["Ta 1.452 -1.472 6.429", "Ta 0.000 -2.936 8.743", "N -1.436 -1.467 9.652", "Ta 0.000 -4.404 11.335", "N -1.442 -2.936 12.183", "Ta 0.000 -5.872 13.887", "N -1.442 -4.404 14.729", "Ta 0.000 -7.340 16.487", "N -1.442 -5.872 17.087", "Ta 4.317 -1.464 6.429", "N 2.906 0.000 6.013", "Ta 2.889 -2.936 8.773", "N 1.437 -1.467 9.652", "Ta 2.885 -4.404 11.335", "N 1.442 -2.936 12.183", "Ta 2.885 -5.872 13.888", "N 1.442 -4.404 14.729", "Ta 2.885 -7.340 16.488", "N 1.442 -5.872 17.087", "Ta 7.222 -1.464 6.429", "N 5.769 0.000 6.240", "Ta 5.769 -2.936 8.751", "N 4.333 -1.469 9.652", "Ta 5.769 -4.404 11.335", "N 4.327 -2.936 12.183", "Ta 5.769 -5.872 13.886", "N 4.327 -4.404 14.729", "Ta 5.769 -7.340 16.487", "N 4.327 -5.872 17.087", "Ta 10.086 -1.472 6.429", "N 8.633 0.000 6.013", "Ta 8.649 -2.936 8.773", "N 7.206 -1.469 9.652", "Ta 8.654 -4.404 11.335", "N 7.212 -2.936 12.183", "Ta 8.654 -5.872 13.888", "N 7.211 -4.404 14.729", "Ta 8.654 -7.340 16.488", "N 7.212 -5.872 17.087", "B 0.000 0.000 5.753"]}}, "clean_slab_r2SCAN": {"work_function_eV": {"upper_face": 5.45, "lower_face": 3.86}, "largest_move_from_the_crystal's_sites_ang": 1.84}, "rigid_opening_with_guests_r2SCAN": {"columns": ["opening_ang", "energy_J_per_m2", "traction_GPa", "largest_moment_muB"], "rows": ["0 | 0.0 | -0.29 | –", "0.25 | 0.604 | 41.5 | –", "0.45 | 1.557 | 51.4 | –", "0.52 | 1.92 | 52.0 | –", "0.65 | 2.59 | 50.7 | –", "0.9 | 3.771 | 43.0 | –", "1.4 | 5.292 | 15.5 | 0.5", "2.2 | 5.93 | 4.07 | 0.6", "apart | 6.159 | – | 0.11"]}, "rigid_opening_clean_r2SCAN": {"columns": ["opening_ang", "energy_J_per_m2", "traction_GPa", "largest_moment_muB"], "rows": ["0 | 0.0 | 0.01 | –", "0.25 | 0.727 | 50.0 | –", "0.45 | 1.879 | 62.3 | –", "0.51 | 2.256 | 62.9 | –", "0.65 | 3.128 | 60.9 | –", "0.9 | 4.535 | 50.7 | –", "1.4 | 6.119 | 12.6 | 0.72", "2.2 | 6.695 | 3.99 | 0.78", "apart | 6.938 | – | 0.2"]}, "notes_on_the_results": {"doubts": ["From either of two starts, a single point for PBEsol's value kept under half the moments of the state that it repeats, so it may be another magnetic state's.", "From either of two starts, a single point for RPBE's value kept under half the moments of the state that it repeats, so it may be another magnetic state's.", "r²SCAN gave the host's atoms at the faces moments of up to 0.2 μB, though the crystal isn't a magnet. It tends to overstate metals' magnetism.", "Even in the plane's own cell, the clean faces are a reconstruction that the search found, and which may need heat to form. Relaxed as they were cut, their work without spin is 1.98 J/m², or 48%, higher.", "The guest's site in the crystal loses no whole bond at this cut, so the guest changes the rigid work and the traction only indirectly.", "In r²SCAN, with or without rVV10, the rigid cut's Ta face has several magnetic orders, and the cuts with and without the guest needn't be in the same one, so those two changes in the rigid work aren't given."]}, "run_times": ["r²SCAN relaxation of the crystal, in VASP (2 atoms): 229 s on 16 vCPUs (AMD EPYC).", "a search of cuts and their faces on the learned potential PET-MAD (10 atoms): 109 s on 16 vCPUs (AMD EPYC).", "r²SCAN relaxation of a slab, in VASP, 2 runs (10 atoms): 263 to 290 s each on 16 vCPUs (AMD EPYC).", "r²SCAN trial of moments, in VASP (10 atoms): 219 s on 16 vCPUs (AMD EPYC).", "r²SCAN relaxation of a slab, from a shake, in VASP (10 atoms): 478 s on 16 vCPUs (AMD EPYC).", "a search of faces in a wider cell on the learned potential PET-MAD (40 atoms): 562 s on 16 vCPUs (AMD EPYC).", "r²SCAN relaxation of a slab, in VASP, 2 runs (40 atoms): 622 to 1,254 s each on 32 vCPUs (AMD EPYC).", "r²SCAN trial of moments, in VASP (40 atoms): 1,871 s on 32 vCPUs (Intel Xeon).", "r²SCAN relaxation of a slab, from a shake, in VASP (40 atoms): 2,639 s on 32 vCPUs (AMD EPYC).", "a search of a guest's sites on the learned potential PET-MAD (40 atoms): 98 s on 16 vCPUs (AMD EPYC).", "r²SCAN single point of the closed cell, in VASP, 3 runs (40 atoms): 424 to 754 s each on 32 vCPUs (AMD EPYC).", "r²SCAN single point of a slab, in VASP, 4 runs (40 atoms): 1,889 to 7,892 s each on 32 vCPUs (AMD EPYC, Intel Xeon).", "r²SCAN single point of a partly opened cut, in VASP, 14 runs (40 atoms): 965 to 4,632 s each on 32 vCPUs (AMD EPYC, Intel Xeon).", "PBEsol relaxation of the crystal, in VASP (2 atoms): 56 s on 16 vCPUs (AMD EPYC).", "PBEsol single point of the closed cell, in VASP, 2 runs (40 atoms): 699 to 941 s each on 32 vCPUs (AMD EPYC).", "PBEsol single point of a slab, in VASP, 6 runs (40 atoms): 795 to 2,892 s each on 32 vCPUs (AMD EPYC).", "PBEsol single point of a partly opened cut, in VASP, 2 runs (40 atoms): 922 to 984 s each on 32 vCPUs (AMD EPYC).", "RPBE relaxation of the crystal, in VASP (2 atoms): 53 s on 16 vCPUs (AMD EPYC).", "RPBE single point of the closed cell, in VASP, 2 runs (40 atoms): 761 to 1,065 s each on 32 vCPUs (AMD EPYC).", "RPBE single point of a slab, in VASP, 6 runs (40 atoms): 788 to 4,256 s each on 32 vCPUs (AMD EPYC, Intel Xeon).", "RPBE single point of a partly opened cut, in VASP, 2 runs (40 atoms): 906 to 1,212 s each on 32 vCPUs (AMD EPYC, Intel Xeon).", "r²SCAN+rVV10 single point of the closed cell, in VASP, 2 runs (40 atoms): 1,117 to 1,363 s each on 32 vCPUs (AMD EPYC).", "r²SCAN+rVV10 single point of a slab, in VASP, 4 runs (40 atoms): 2,311 to 6,519 s each on 32 vCPUs (AMD EPYC, Intel Xeon).", "r²SCAN+rVV10 single point of a partly opened cut, in VASP, 2 runs (40 atoms): 1,014 to 1,245 s each on 32 vCPUs (AMD EPYC, Intel Xeon).", "r²SCAN relaxation of the crystal with its guest, in VASP, 2 runs (40 atoms): 1,200 to 1,512 s each on 32 vCPUs (AMD EPYC)."]}